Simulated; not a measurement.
{"series": "Selective deposition: Mo(NtBu)₂(NMe₂)₂ [bis(tert-butylimido)bis(dimethylamido)molybdenum] on a layer of EtOH [ethanol] on each surface", "what_changes": "the surface", "about": "These values are gathered from the members' own records, and the series may have further members that aren't given here. A pair of members is compared in the methods that have both. The methods disagree on it if two put it in opposite orders, each by more than any stated margin, and it's otherwise too close to tell if one is within that margin. Signs are counted likewise. A percentage is null where the mean size is within the margin. Agreement between methods doesn't show that they're right.", "quantities": [{"quantity": "the whole precursor's adsorption energy on the full layer, in eV", "methods_and_checks": ["Plane-wave PAW DFT on slabs in the DFT code. Learned potentials proposed the structures, r²SCAN+rVV10 converged them, and any other method is a single point on those. Energies have no zero-point terms. Each member has the fastest of its searched reactions, by transition-state theory at 250 °C and 10 Pa, so the sort can change along the series. A product can fall back until its by-product leaves, or until a further step uses it up, which is assumed to take a second. An H atom that splits off an arriving molecule on a metal is assumed not to return. The layer is one packing in a small periodic cell, on an ideal slab, and a missing molecule repeats in every cell. A real layer has a range of gaps, and boundaries and dirt, and can spread aside to make room. A co-reactant can also change it, as by hydrolysing a silane's remaining ligands. So these numbers don't say whether a real film grows. No barrier in a layer has been checked against a measurement. Forty cases on layers were searched again, from another seed and with twice the effort. In r²SCAN+rVV10, 76 bound states moved by 0.06 eV on average (5% of the binding), and three were lower by 0.2 to 0.9 eV. 126 reactions' tops moved by 0.15 eV (13% of their mean distance from the gas's level): 12 were lower by 0.2 to 1.3 eV, and 14 higher by 0.2 to 1.0. So the fastest rate at 250 °C moved over a hundredfold on 17 of 75 faces. Both searches share their potentials and their rules for sites, and can miss the same path. These are calculated steps on ideal slabs, and no forecast of whether or where a film grows, even where the methods agree. A rule that we built on such steps called 22 of 50 published cases of selective deposition rightly (44%), where always saying “no selectivity” gets 25."], "members": [{"member": "amorphous Al₂O₃ with 7.2 OH per nm²", "r²SCAN+rVV10": -0.84, "rev-vdW-DF2": -0.78, "optB88-vdW": -1.2, "HSE06-D3(BJ)": -0.88, "ωB97M-V": -0.96}, {"member": "bare TiN(100)", "r²SCAN+rVV10": -0.65, "rev-vdW-DF2": -0.56, "optB88-vdW": -0.87}, {"member": "bare W(110)", "r²SCAN+rVV10": -0.81, "rev-vdW-DF2": -0.71, "optB88-vdW": -1.07}]}, {"quantity": "the energy of the fastest reaction's top on the full layer, from the reactants, in eV"}, {"quantity": "the whole precursor's adsorption energy on the layer with one molecule missing, in eV", "methods_and_checks": ["Plane-wave PAW DFT on slabs in the DFT code. Learned potentials proposed the structures, r²SCAN+rVV10 converged them, and any other method is a single point on those. Energies have no zero-point terms. Each member has the fastest of its searched reactions, by transition-state theory at 250 °C and 10 Pa, so the sort can change along the series. A product can fall back until its by-product leaves, or until a further step uses it up, which is assumed to take a second. An H atom that splits off an arriving molecule on a metal is assumed not to return. The layer is one packing in a small periodic cell, on an ideal slab, and a missing molecule repeats in every cell. A real layer has a range of gaps, and boundaries and dirt, and can spread aside to make room. A co-reactant can also change it, as by hydrolysing a silane's remaining ligands. So these numbers don't say whether a real film grows. No barrier in a layer has been checked against a measurement. Forty cases on layers were searched again, from another seed and with twice the effort. In r²SCAN+rVV10, 76 bound states moved by 0.06 eV on average (5% of the binding), and three were lower by 0.2 to 0.9 eV. 126 reactions' tops moved by 0.15 eV (13% of their mean distance from the gas's level): 12 were lower by 0.2 to 1.3 eV, and 14 higher by 0.2 to 1.0. So the fastest rate at 250 °C moved over a hundredfold on 17 of 75 faces. Both searches share their potentials and their rules for sites, and can miss the same path. These are calculated steps on ideal slabs, and no forecast of whether or where a film grows, even where the methods agree. A rule that we built on such steps called 22 of 50 published cases of selective deposition rightly (44%), where always saying “no selectivity” gets 25."], "members": [{"member": "amorphous Al₂O₃ with 7.2 OH per nm²", "r²SCAN+rVV10": -1.01, "rev-vdW-DF2": -0.89, "optB88-vdW": -1.38, "HSE06-D3(BJ)": -1.11, "ωB97M-V": -1.17}, {"member": "bare TiN(100)", "r²SCAN+rVV10": -0.71, "rev-vdW-DF2": -0.56, "optB88-vdW": -0.92}, {"member": "bare W(110)", "r²SCAN+rVV10": -0.86, "rev-vdW-DF2": -0.7, "optB88-vdW": -1.05}]}, {"quantity": "the energy of the fastest reaction's top on the layer with one molecule missing, from the reactants, in eV"}]}